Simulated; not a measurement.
{"material": "I4₁md NbAs(001) on I4/mmm Rb₂CaH₄(001)", "family": "metals on semiconductors and insulators", "design": {"substrate": "Rb2CaH4", "film": "NbAs", "fit": 1}, "method": "One abrupt interface between two stoichiometric slabs in vacuum, at 0 K, with the film strained to the substrate. The bulk runs that line the slabs up are on that build too, but HSE06's edges are from an earlier one, and keep the places that they have there against the middle of r²SCAN+rVV10's gap. Indices are on the axes of each space group's standard setting. Each crystal was relaxed beforehand in r²SCAN+rVV10 in VASP. The learned potential PET-MAD ranked its faces and endings, and with D3 chose the arrangement, and but for magnetic metals and some other magnets set the film's thinning and inner displacements and each slab's far face, which DFT holds as they are. On earlier builds of our DFT code (PAW, 480 eV, dipole correction), r²SCAN+rVV10 first relaxed up to 6 Å on each side of the interface, and the same atoms of each slab alone, for up to three pairs of endings. The reported pair is the one that then had the highest work of separation less the cost of its two cuts, which is the potential's. The (001) of NbAs is cut with its metal outermost. Wherever its bare slab's outer plane isn't yet wholly of As, the method starts that slab again with its outer bilayer slid and turned over, so that each Nb lies over an atom of As in the next bilayer, and each As over one of Nb. The film is then joined to the substrate again. PET-MAD, with D3, tries 48 placings of the two relaxed slabs as rigid bodies, and r²SCAN+rVV10 relaxes the best. That cell ends 1.13 J/m² below the first, so it's reported, and its positions from the learned potential are that placing's. In the reported joined cell, NbAs's outer plane is wholly of As. The other bare slab is the search's own, and may not be its lowest. Band edges are those of the unstrained bulk crystals in HSE06, plus any spin–orbit shift, lined up by the atoms' potentials in each slab's middle, and followed to the interface along any field there. The spin–orbit shifts of Rb₂CaH₄ are from r²SCAN in VASP.", "check_against_measurements": {"summary": "The barriers were compared with published measurements on 249 pairs, whatever face was measured and with a pair's two barriers related by its measured gap, and were 0.45 eV off for electrons and 0.53 for holes (root mean square), with the largest misses on wide gaps. Their differences between two substrates under one metal beat predicting none, though for electrons only narrowly without the gaps of over 5 eV, but those between two metals on one substrate didn't: they were 0.44 eV off against 0.38, though 70% of those measured at 0.2 eV or more had the right sign. The works were compared with those of 62 pairs, mostly from liquid drops on ceramics or glass and then raised by 28% (the median by which the solid metals' calculated surface energies exceed their liquids' measured surface tensions), and were 0.76 J/m² too high on average, most of all on nitrides, SiC and diamond, and their differences were worse than predicting none (1.04 against 0.54 J/m²). The dipole is unchecked. Where two metals' barriers were calculated to differ by 0.65 eV or more, the measured difference was typically a third of that, so a ranking of metals is the calculation's, and may not hold in real contacts. The 25 electron barriers that were calculated at 0.6 eV or less, with 1.5 eV or more for holes, were 0.5 eV too low on average. About a fifth of the library was added after this comparison: most of its magnets, ordered alloys and semimetals, every crystal of over 24 atoms, and those with Pr, Nd or a noble gas. Eleven electron barriers with those metals, seven of them Cr's, were then 0.77 eV off, or 0.43 without Cr on BN, which was 2.2 eV too low. Three more were stopped unfinished.", "properties": {"electron barrier": {"bar": "missed, with an error in a change of substrate of 0.63 eV, against a bar of 0.40 and 1.31 for predicting no change", "least_change_taken_as_resolved": "0.65 eV"}, "hole barrier": {"bar": "missed, with an error in a change of substrate of 0.80 eV, against a bar of 0.40 and 1.71 for predicting no change", "least_change_taken_as_resolved": "0.8 eV"}}, "failed": {"a barrier's change between two metals on one substrate": "an error of 0.44 eV, against a bar of 0.40 and 0.38 for predicting no change", "work of separation": "an error in a change of 1.04 J/m², against a bar of 0.45 and 0.54 for predicting no change"}}, "known_limit": "Against measurements of liquid metals on crystals with a gap, this method's works of separation did worse than predicting no change. They are those of ideal, clean faces, and can be many times the measured ones, above all on diamond, SiC and nitrides. Our DFT code often warns that a k-mesh, which is shifted off Γ, lacks the crystal's symmetry. For 107 bulk crystals with that warning, the HSE06 gaps were within 0.1 eV of VASP's. Its effect on the slabs is untested.", "warnings": ["Nothing tests how far the two crystals would react in time, or whether this interface could be grown. Other faces, endings or oxygen contents can give very different values."], "caution": "Some of these results are doubtful; see the notes after them.", "substrate": {"formula": "Rb2CaH4", "space_group": "I4/mmm", "lattice_lengths_A": [4.459, 4.459, 14.713], "face": "(001)", "cells_in_the_ending": 1, "outer_planes_before_relaxing": "RbH, CaH₂ at 2.3 Å", "on_the_relaxed_bare_face": "each element's outermost atom lies at a depth of 0.0 Å for H, 0.1 Å for Rb and 2.3 Å for Ca", "hse06_gap_eV": 4.43, "r2scan_rvv10_gap_without_spin_orbit_coupling_eV": 3.72, "spin_orbit_coupling_included": true, "bare_ionisation_energy_eV": 4.68, "bare_electron_affinity_eV": 0.25}, "film": {"formula": "NbAs", "space_group": "I4_1md", "lattice_lengths_A": [3.454, 3.454, 11.718], "face": "(001)", "cells_in_the_ending": 1, "outer_planes_before_relaxing": "Nb, As at 1.0 Å, Nb at 2.9 Å", "on_the_relaxed_bare_face": "each element's outermost atom lies at a depth of 0.0 Å for As and 1.0 Å for Nb", "note": "The lattice lengths are the unstrained crystal's, and the bare levels the strained film's.", "bare_work_function_eV": 4.5}, "fit": "8 cells of NbAs(001) on 5 of Rb₂CaH₄(001), with [110] along [2-10], in 99.4 Å² and 169 atoms; the film is strained by +2.1% and +2.1% in the plane and −1.8% along its normal", "values": {"electron_barrier_eV": 3.28, "hole_barrier_eV": 1.15, "work_of_separation_J_per_m2": 0.27, "shortest_distance_across_A": 3.16, "interface_dipole_eV": 0.97}, "standard_errors": {}, "definitions": {"electron_barrier_eV": "The substrate's conduction edge less the Fermi level.", "hole_barrier_eV": "The Fermi level less the substrate's valence edge.", "work_of_separation_J_per_m2": "The energy to part the interface into two relaxed slabs, with the film still strained.", "shortest_distance_across_A": "The shortest distance between an atom of the substrate and one of the film.", "interface_dipole_eV": "How far joining raises the film's levels against the substrate's, from where a common vacuum level puts them."}, "search": ["the learned potential PET-MAD, with D3's dispersion, relaxed 32 placings, and has a work of separation of 0.76 J/m² for the first joined cell, against its own bare slabs", "Rb₂CaH₄ ends, before relaxing and in one cell of its face, in RbH, CaH₂ at 2.3 Å", "NbAs ends, before relaxing and in one cell of its face, in Nb, As at 1.0 Å, Nb at 2.9 Å"], "other_endings": [], "bonding": "shortest distance across 3.16 Å (As–H, the film's atom first); contacts within 1.17 times their covalent radii and 0.7 Å of both atoms' shortest: As–Rb 7.0 per nm² at 3.42–3.83 Å, Nb–Rb 2.0 per nm² at 4.28–4.30 Å", "structure": {"cell_A": [[4.459, 8.918, 0.0], [-8.918, 4.459, 0.0], [0.0, 0.0, 46.08]], "symbols": "H Rb Ca H H Rb H H Rb Ca H H Rb H H Rb Ca H H Rb H H Rb Ca H H Rb H H Rb Ca H H Rb H H Rb Ca H H Rb H H Rb Ca H H Rb H H Rb Ca H H Rb H H Rb Ca H H Rb H H Rb Ca H H Rb H H Rb Ca H H Rb H H Rb Ca H H Rb H H Rb Ca H H Rb H H Rb Ca H H Rb H H Rb Ca H H Rb H As Nb As Nb As Nb As Nb As Nb As Nb As Nb As Nb As Nb As Nb As Nb As Nb As Nb As Nb As Nb As Nb As Nb As Nb As Nb As Nb As Nb As Nb As Nb As Nb As Nb As Nb As Nb As Nb As Nb As Nb As Nb As Nb", "substrate_atoms": 105, "positions_from_the_learned_potential_A": [[-4.46, 4.45, 7.09], [-2.23, 6.68, 7.19], [-0.0, 8.92, 9.39], [-2.23, 8.92, 9.4], [0.0, 6.69, 9.41], [-2.23, 6.69, 11.56], [-0.0, 8.92, 11.68], [-2.23, 6.69, 14.44], [-4.46, 4.46, 14.56], [-2.23, 6.69, 16.74], [-0.0, 6.69, 16.74], [-2.23, 8.92, 16.74], [-0.0, 8.92, 18.92], [-2.23, 6.69, 19.04], [-4.46, 4.46, 21.79], [-2.23, 6.69, 21.92], [-4.46, 4.46, 24.09], [-2.23, 4.46, 24.08], [-4.46, 6.69, 24.08], [-2.23, 6.69, 26.3], [0.0, 8.91, 26.38], [-4.46, 8.91, 7.09], [-2.23, 11.14, 7.19], [-4.46, 4.46, 9.39], [-6.69, 4.46, 9.4], [-4.46, 2.23, 9.41], [-2.23, 11.15, 11.56], [-4.46, 4.46, 11.68], [-2.23, 11.15, 14.44], [-4.46, 8.92, 14.56], [-2.23, 11.15, 16.74], [-4.46, 2.23, 16.74], [-6.69, 4.46, 16.74], [-4.46, 4.46, 18.92], [-2.23, 11.15, 19.04], [-4.46, 8.92, 21.79], [-2.23, 11.15, 21.92], [-4.46, 8.92, 24.09], [-2.23, 8.92, 24.07], [-4.45, 11.15, 24.08], [-2.23, 11.15, 26.3], [-4.46, 4.45, 26.38], [-4.46, 13.37, 7.09], [-6.69, 6.68, 7.19], [-4.46, 8.92, 9.39], [2.23, 4.46, 9.4], [-4.46, 6.69, 9.41], [-6.69, 6.69, 11.56], [-4.46, 8.92, 11.68], [-6.69, 6.69, 14.44], [4.46, 8.92, 14.56], [-6.69, 6.69, 16.74], [-4.46, 6.69, 16.74], [2.23, 4.46, 16.74], [-4.46, 8.92, 18.92], [-6.69, 6.69, 19.04], [4.46, 8.92, 21.79], [-6.69, 6.69, 21.92], [-8.92, 4.46, 24.09], [-6.69, 4.46, 24.07], [0.0, 2.23, 24.08], [-6.7, 6.69, 26.3], [-4.46, 8.92, 26.38], [0.0, 4.45, 7.09], [2.23, 6.68, 7.19], [-0.0, 0.0, 9.39], [2.23, 8.92, 9.4], [-4.46, 11.15, 9.41], [2.23, 6.69, 11.56], [-0.0, 0.0, 11.68], [2.23, 6.69, 14.44], [-0.0, 4.46, 14.56], [2.23, 6.69, 16.74], [-4.46, 11.15, 16.74], [2.23, 8.92, 16.74], [-0.0, 0.0, 18.92], [2.23, 6.69, 19.04], [-0.0, 4.46, 21.79], [2.23, 6.69, 21.92], [0.0, 4.46, 24.09], [2.23, 4.46, 24.07], [0.0, 6.69, 24.08], [2.23, 6.69, 26.3], [-4.46, 13.37, 26.38], [0.0, 8.91, 7.09], [-2.23, 2.22, 7.19], [-0.0, 4.46, 9.39], [-2.23, 4.46, 9.4], [0.0, 2.23, 9.41], [-2.23, 2.23, 11.56], [-0.0, 4.46, 11.68], [-2.23, 2.23, 14.44], [-0.0, 8.92, 14.56], [-2.23, 2.23, 16.74], [-0.0, 2.23, 16.74], [-2.23, 4.46, 16.74], [-0.0, 4.46, 18.92], [-2.23, 2.23, 19.04], [-0.0, 8.92, 21.79], [-2.23, 2.23, 21.92], [-0.0, 8.92, 24.09], [2.23, 8.92, 24.08], [-4.45, 2.23, 24.09], [-2.23, 2.23, 26.29], [0.0, 4.45, 26.38], [-6.31, 4.12, 38.99], [0.38, 0.78, 38.08], [-6.87, 5.79, 36.1], [-3.53, 12.48, 35.16], [0.37, 0.77, 33.24], [-6.32, 4.12, 32.33], [-4.09, 8.58, 29.56], [-0.74, 4.12, 30.53], [-4.09, 8.58, 38.99], [2.61, 5.23, 38.08], [-4.64, 10.25, 36.1], [-5.76, 8.02, 35.16], [2.6, 5.23, 33.24], [-4.09, 8.58, 32.33], [-0.74, 9.69, 29.55], [-1.86, 7.46, 30.53], [-0.74, 9.69, 38.99], [-2.97, 10.81, 38.08], [-1.3, 11.36, 36.1], [-2.41, 9.13, 35.16], [-2.97, 10.81, 33.24], [-0.74, 9.69, 32.33], [-6.32, 4.12, 29.56], [-5.2, 6.35, 30.53], [-1.86, 1.89, 38.99], [-4.08, 3.0, 38.08], [-2.41, 3.56, 36.1], [0.93, 10.25, 35.16], [-4.09, 3.0, 33.24], [-1.86, 1.89, 32.33], [3.72, 7.46, 29.56], [0.37, 0.77, 30.53], [-2.97, 5.23, 38.99], [-5.2, 6.35, 38.08], [-3.53, 6.9, 36.1], [-4.64, 4.67, 35.16], [-5.2, 6.35, 33.24], [-2.97, 5.23, 32.33], [0.37, 6.35, 29.55], [1.49, 8.58, 30.53], [0.37, 6.35, 38.99], [-1.85, 7.46, 38.08], [-0.18, 8.02, 36.1], [-1.3, 5.79, 35.16], [-1.86, 7.46, 33.24], [0.37, 6.35, 32.33], [1.49, 3.0, 29.56], [2.6, 5.23, 30.53], [3.72, 7.46, 38.99], [1.49, 8.58, 38.08], [3.16, 9.13, 36.1], [2.05, 6.9, 35.16], [1.49, 8.58, 33.24], [3.72, 7.46, 32.33], [-1.86, 1.89, 29.56], [-2.97, 10.81, 30.53], [1.49, 3.0, 38.99], [-0.74, 4.12, 38.08], [0.93, 4.67, 36.1], [-0.18, 2.45, 35.16], [-0.74, 4.12, 33.24], [1.49, 3.0, 32.33], [-2.97, 5.23, 29.56], [-4.09, 3.0, 30.53]], "relaxed_positions_A": [[-4.46, 4.45, 7.09], [-2.23, 6.68, 7.19], [-0.0, 8.92, 9.39], [-2.23, 8.92, 9.4], [0.0, 6.69, 9.41], [-2.23, 6.69, 11.56], [0.0, 8.92, 11.68], [-2.23, 6.69, 14.44], [-4.46, 4.46, 14.56], [-2.23, 6.69, 16.74], [0.0, 6.69, 16.74], [-2.23, 8.92, 16.74], [0.0, 8.92, 18.92], [-2.23, 6.69, 19.04], [-4.46, 4.46, 21.79], [-2.23, 6.69, 21.92], [-4.46, 4.46, 24.09], [-2.23, 4.46, 24.09], [-4.46, 6.69, 24.1], [-2.22, 6.7, 26.3], [0.01, 8.91, 26.39], [-4.46, 8.91, 7.09], [-2.23, 11.14, 7.19], [-4.46, 4.46, 9.39], [-6.69, 4.46, 9.4], [-4.46, 2.23, 9.41], [-2.23, 11.15, 11.56], [-4.46, 4.46, 11.68], [-2.23, 11.15, 14.44], [-4.46, 8.92, 14.56], [-2.23, 11.15, 16.74], [-4.46, 2.23, 16.74], [-6.69, 4.46, 16.74], [-4.46, 4.46, 18.92], [-2.23, 11.15, 19.04], [-4.46, 8.92, 21.79], [-2.23, 11.15, 21.92], [-4.46, 8.92, 24.09], [-2.23, 8.92, 24.1], [-4.46, 11.15, 24.11], [-2.23, 11.15, 26.32], [-4.45, 4.44, 26.38], [-4.46, 13.37, 7.09], [-6.69, 6.68, 7.19], [-4.46, 8.92, 9.39], [2.23, 4.46, 9.4], [-4.46, 6.69, 9.41], [-6.69, 6.69, 11.56], [-4.46, 8.92, 11.68], [-6.69, 6.69, 14.44], [4.46, 8.92, 14.56], [-6.69, 6.69, 16.74], [-4.46, 6.69, 16.74], [2.23, 4.46, 16.74], [-4.46, 8.92, 18.92], [-6.69, 6.69, 19.04], [4.46, 8.92, 21.79], [-6.69, 6.69, 21.92], [-8.92, 4.46, 24.09], [-6.69, 4.46, 24.1], [0.0, 2.23, 24.09], [-6.68, 6.66, 26.26], [-4.46, 8.92, 26.39], [0.0, 4.45, 7.09], [2.23, 6.68, 7.19], [-0.0, 0.0, 9.39], [2.23, 8.92, 9.4], [-4.46, 11.15, 9.41], [2.23, 6.69, 11.56], [0.0, 0.0, 11.68], [2.23, 6.69, 14.44], [0.0, 4.46, 14.56], [2.23, 6.69, 16.74], [-4.46, 11.15, 16.74], [2.23, 8.92, 16.74], [0.0, 0.0, 18.92], [2.23, 6.69, 19.04], [0.0, 4.46, 21.79], [2.23, 6.69, 21.92], [0.0, 4.46, 24.09], [2.23, 4.46, 24.1], [0.0, 6.69, 24.1], [2.23, 6.69, 26.29], [-4.45, 13.4, 26.4], [0.0, 8.91, 7.09], [-2.23, 2.22, 7.19], [-0.0, 4.46, 9.39], [-2.23, 4.46, 9.4], [0.0, 2.23, 9.41], [-2.23, 2.23, 11.56], [0.0, 4.46, 11.68], [-2.23, 2.23, 14.44], [0.0, 8.92, 14.56], [-2.23, 2.23, 16.74], [0.0, 2.23, 16.74], [-2.23, 4.46, 16.74], [0.0, 4.46, 18.92], [-2.23, 2.23, 19.04], [0.0, 8.92, 21.79], [-2.23, 2.23, 21.92], [-0.0, 8.92, 24.09], [2.23, 8.92, 24.09], [-4.46, 2.23, 24.09], [-2.24, 2.25, 26.21], [-0.02, 4.45, 26.4], [-6.31, 4.12, 38.97], [0.38, 0.77, 38.07], [-6.87, 5.79, 36.09], [-3.53, 12.48, 35.14], [0.37, 0.77, 33.22], [-6.31, 4.12, 32.32], [-4.09, 8.58, 29.52], [-0.75, 4.13, 30.49], [-4.08, 8.57, 38.97], [2.61, 5.23, 38.07], [-4.64, 10.25, 36.09], [-5.76, 8.02, 35.14], [2.6, 5.23, 33.23], [-4.08, 8.57, 32.33], [-0.74, 9.68, 29.53], [-1.86, 7.48, 30.52], [-0.74, 9.69, 38.97], [-2.97, 10.81, 38.07], [-1.3, 11.36, 36.09], [-2.41, 9.13, 35.14], [-2.97, 10.8, 33.23], [-0.74, 9.69, 32.32], [-6.3, 4.12, 29.53], [-5.19, 6.35, 30.52], [-1.85, 1.89, 38.97], [-4.08, 3.0, 38.07], [-2.41, 3.56, 36.09], [0.93, 10.25, 35.14], [-4.08, 3.0, 33.23], [-1.85, 1.89, 32.34], [3.73, 7.45, 29.54], [0.39, 0.76, 30.5], [-2.97, 5.23, 38.97], [-5.19, 6.35, 38.07], [-3.52, 6.9, 36.09], [-4.64, 4.67, 35.14], [-5.2, 6.34, 33.23], [-2.97, 5.23, 32.33], [0.37, 6.35, 29.53], [1.49, 8.57, 30.51], [0.38, 6.35, 38.97], [-1.85, 7.46, 38.07], [-0.18, 8.02, 36.09], [-1.3, 5.79, 35.14], [-1.85, 7.46, 33.23], [0.38, 6.35, 32.32], [1.49, 3.02, 29.57], [2.61, 5.23, 30.52], [3.72, 7.46, 38.97], [1.49, 8.58, 38.07], [3.16, 9.13, 36.09], [2.05, 6.9, 35.14], [1.49, 8.58, 33.23], [3.72, 7.46, 32.32], [-1.86, 1.88, 29.59], [-2.97, 10.8, 30.52], [1.49, 3.0, 38.97], [-0.74, 4.12, 38.07], [0.93, 4.67, 36.09], [-0.18, 2.44, 35.14], [-0.74, 4.12, 33.22], [1.49, 3.0, 32.33], [-2.99, 5.23, 29.54], [-4.1, 3.0, 30.51]], "largest_force_eV_per_A": 0.076}, "notes_on_the_results": {"warnings": ["The joined cell has rearranged, moving an atom of Nb in NbAs by 2.1 Å, and another search could end elsewhere.", "Alone, the slab of NbAs has rearranged, moving an atom of Nb by 2.1 Å, much as in the joined cell. Its bare levels are that slab's, and the work is measured against it.", "The new slab is one more start, and not a search of the face's reconstructions, and the second joined cell is one more placing. A lower joined cell would have a higher work, and could have another line-up and dipole. The comparison with measurements had each search's own bare slabs and joined cell, so it doesn't test a work that is found this way."]}, "run_times": ["structure search with the learned potential PET-MAD and D3 (169 atoms): 289 s on 16 vCPUs (AMD EPYC).", "r²SCAN+rVV10 potentials and edges of a bulk crystal in our DFT code (7 atoms): 9 s on 16 vCPUs (AMD EPYC).", "HSE06 band edges of a bulk crystal in our DFT code (7 atoms): 9 s on 16 vCPUs (Intel Xeon).", "r²SCAN+rVV10 relaxation of a slab in our DFT code, 3 runs (64 to 169 atoms): 35 to 661 s each on 16 vCPUs (AMD EPYC).", "r²SCAN+rVV10 single point of a slab in our DFT code, 3 runs (64 to 169 atoms): 58 to 334 s each on 16 vCPUs (AMD EPYC, Intel Xeon).", "r²SCAN+rVV10 single point of a slab in our DFT code, 2 runs (169 atoms): 385 to 397 s each on 32 vCPUs (Intel Xeon).", "r²SCAN+rVV10 single point of a slab in our DFT code, 3 runs (64 to 105 atoms): 85 to 100 s each on 16 vCPUs (AMD EPYC, Intel Xeon).", "potentials and band edges of a bulk crystal in our DFT code, in r²SCAN+rVV10 (7 atoms): 6 s on 16 vCPUs (AMD EPYC).", "r²SCAN+rVV10 relaxation of a slab in our DFT code (64 atoms): 93 s on 8 vCPUs (AMD EPYC).", "search of a film's placings with the learned potential PET-MAD and D3 (169 atoms): 44 s on 16 vCPUs (Intel Xeon).", "r²SCAN+rVV10 relaxation of a slab in our DFT code (169 atoms): 171 s on 16 vCPUs (Intel Xeon).", "HSE06 band edges of Rb₂CaH₄, at listed points and over the zone, in our DFT code (7 atoms): 8 s on 16 vCPUs (AMD EPYC)."]}